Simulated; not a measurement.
{"material": "P-4m2 AlInP₂(100) [zincblende (110)] on Pnma SrCO₃(001)", "family": "junctions of semiconductors and insulators", "design": {"substrate": "SrCO3", "film": "AlInP2", "fit": 1}, "method": "One abrupt interface between two stoichiometric slabs in vacuum, at 0 K, with the film strained to the substrate. Indices are on the axes of each space group's standard setting. Each crystal was relaxed beforehand in r²SCAN+rVV10 in VASP. The learned potential PET-MAD ranked its faces and endings, and with D3 chose the arrangement, and but for magnetic metals and some other magnets set the film's thinning and inner displacements and each slab's far face, which DFT holds as they are. r²SCAN+rVV10 in our DFT code (PAW, 480 eV, dipole correction) relaxed up to 6 Å on each side of the interface, and the same atoms of each slab alone, for up to three pairs of endings. The values are those of the pair with the highest work of separation less the cost of its two cuts, which is the potential's less what the bare slabs gain in DFT. Band edges are those of the unstrained bulk crystals in HSE06, plus any spin–orbit shift from r²SCAN in VASP, lined up by the atoms' potentials in each slab's middle, and followed to the interface along any field there.", "check_against_measurements": {"summary": "The valence offsets were compared with published measurements on 103 pairs, whatever face was measured, and the conduction offsets on 40, many of them derived from measured gaps. They were 0.91 and 0.93 eV off (root mean square). Half of the valence offsets were within 0.38 eV, but 19 missed by over 1 eV, and the worst by 3.9 eV. Sorted afterwards, those with a face that is said to be made neutral by a partly filled plane, or with a warning of a field, did no better than predicting no change, and those with a gap of over 6 eV were about 1.2 eV off. The work and the dipole are unchecked. About a fifth of the library was added after this comparison: most of its magnets, ordered alloys and semimetals, every crystal of over 24 atoms, and those with Pr, Nd or a noble gas.", "properties": {"valence offset": {"bar": "missed, with a mean error in a change of 0.92 eV, against a bar of 0.35 and 1.76 for predicting no change", "least_change_taken_as_resolved": "0.95 eV"}, "conduction offset": {"bar": "missed, with a mean error in a change of 0.70 eV, against a bar of 0.35 and 1.42 for predicting no change", "least_change_taken_as_resolved": "0.95 eV"}}}, "warnings": ["Under this face, AlInP₂'s ordered cell has planes with unlike shares of In and Al, where a random alloy's are alike. So its bare levels and the values belong to this ordering and ending, and needn't be the alloy's.", "AlInP₂ is a small ordered cell, which stands for a crystal whose mixed atoms are usually disordered. Its gap and band edges may differ from a random one's by a few tenths of an eV.", "Nothing tests how far the two crystals would react in time, or whether this interface could be grown. Other faces, endings or oxygen contents can give very different values."], "caution": "Some of these results are doubtful; see the notes after them.", "substrate": {"formula": "SrCO3", "space_group": "Pnma", "lattice_lengths_A": [5.914, 5.107, 8.407], "face": "(001)", "cells_in_the_ending": 1, "outer_planes_before_relaxing": "SrO, O₂ at 0.8 Å, C₂ at 1.4 Å, O₂ at 2.0 Å", "on_the_relaxed_bare_face": "each element's outermost atom lies at a depth of 0.0 Å for O, 0.2 Å for Sr and 1.3 Å for C", "hse06_gap_eV": 6.4, "r2scan_rvv10_gap_without_spin_orbit_coupling_eV": 5.05, "spin_orbit_coupling_included": true, "bare_ionisation_energy_eV": 5.79, "bare_electron_affinity_eV": -0.61}, "film": {"formula": "AlInP2", "space_group": "P-4m2", "lattice_lengths_A": [4.0, 4.0, 5.688], "face": "(100)", "cells_in_the_ending": 1, "outer_planes_before_relaxing": "AlP, InP at 2.0 Å", "on_the_relaxed_bare_face": "each element's outermost atom lies at a depth of 0.0 Å for P, 0.7 Å for Al and 2.1 Å for In", "note": "The lattice lengths are the unstrained crystal's, and the bare levels the strained film's.", "hse06_gap_eV": 2.19, "r2scan_rvv10_gap_without_spin_orbit_coupling_eV": 1.84, "spin_orbit_coupling_included": true, "bare_ionisation_energy_eV": 5.93, "bare_electron_affinity_eV": 3.74}, "fit": "4 cells of AlInP₂(100) on 3 of SrCO₃(001), with [001] along [100], in 90.6 Å² and 230 atoms; the film is strained by +4.0% and −4.2% in the plane and −0.5% along its normal", "values": {"valence_offset_eV": 2.32, "conduction_offset_eV": -1.9, "work_of_separation_J_per_m2": 0.75, "shortest_distance_across_A": 1.83, "interface_dipole_eV": 2.45, "alignment": "straddling (type I), with the lower conduction edge in AlInP₂ and the higher valence edge in AlInP₂"}, "standard_errors": {}, "definitions": {"valence_offset_eV": "The film's valence edge less the substrate's.", "conduction_offset_eV": "The film's conduction edge less the substrate's.", "work_of_separation_J_per_m2": "The energy to part the interface into two relaxed slabs, with the film still strained.", "shortest_distance_across_A": "The shortest distance between an atom of the substrate and one of the film.", "interface_dipole_eV": "How far joining raises the film's levels against the substrate's, from where a common vacuum level puts them."}, "search": ["the learned potential PET-MAD, with D3's dispersion, relaxed 32 placings of 2 pairs of endings, and has a work of separation of 0.80 J/m² for this one", "SrCO₃ ends, before relaxing and in one cell of its face, in SrO, O₂ at 0.8 Å, C₂ at 1.4 Å, O₂ at 2.0 Å", "AlInP₂ ends, before relaxing and in one cell of its face, in AlP, InP at 2.0 Å", "AlInP₂'s indices are on its ordered cell's axes, and its (100) is the (110) face of its parent zincblende"], "other_endings": ["in the same DFT with AlInP₂ ending in InP, AlP at 2.0 Å, which ranks 0.20 J/m² behind: valence offset +1.94 eV, conduction offset −2.28 eV, dipole +1.93 eV and work of separation 0.56 J/m², with a bare ionisation energy of 5.79 eV for AlInP₂ and In–O nearest across (its joined cell's furthest atom, of O, moved 1.16 Å)"], "bonding": "shortest distance across 1.83 Å (Al–O, the film's atom first); contacts within 1.17 times their covalent radii and 0.7 Å of both atoms' shortest: Al–O 2.2 per nm² at 1.83 Å, P–Sr 3.3 per nm² at 2.97–3.11 Å", "structure": {"cell_A": [[0.0, 5.914, 0.0], [-15.322, 0.0, 0.0], [0.0, 0.0, 53.76]], "symbols": "Sr O O O C C O O O Sr Sr O O O C C O O O Sr Sr O O O C C O O O Sr Sr O O O C C O O O Sr Sr O O O C C O O O Sr Sr O O O C C O O O Sr Sr O O O C C O O O Sr Sr O O O C C O O O Sr Sr O O O C C O O O Sr Sr O O O C C O O O Sr Sr O O O C C O O O Sr Sr O O O C C O O O Sr Sr O O O C C O O O Sr Sr O O O C C O O O Sr Sr O O O C C O O O Sr In P Al P In P Al P In P Al P In P Al P In P Al P In P Al P In P Al P In P Al P In P Al P In P Al P In P Al P In P Al P In P Al P In P Al P In P Al P In P Al P In P Al P In P Al P In P Al P In P Al P", "substrate_atoms": 150, "positions_from_the_learned_potential_A": [[-8.94, 1.6, 7.27], [-6.39, 0.75, 7.03], [-5.26, 3.47, 7.88], [-7.51, 3.47, 7.88], [-6.38, 0.56, 8.29], [-6.39, 3.49, 8.5], [-5.27, 0.5, 8.95], [-7.49, 0.51, 8.96], [-6.39, 3.57, 9.79], [-8.94, 4.47, 9.84], [-6.38, 1.45, 11.23], [-8.94, 2.36, 11.26], [-10.06, 5.39, 12.04], [-7.82, 5.39, 12.04], [-8.94, 2.43, 12.55], [-8.94, 5.39, 12.69], [-10.06, 2.43, 13.2], [-7.82, 2.43, 13.2], [-8.94, 5.33, 13.98], [-6.38, 4.4, 14.02], [-8.94, 1.52, 15.43], [-6.38, 0.59, 15.46], [-5.27, 3.48, 16.25], [-7.5, 3.48, 16.25], [-6.38, 0.53, 16.75], [-6.38, 3.48, 16.9], [-5.27, 0.53, 17.4], [-7.5, 0.53, 17.4], [-6.38, 3.54, 18.19], [-8.94, 4.48, 18.22], [-6.38, 1.44, 19.63], [-8.94, 2.37, 19.66], [-10.06, 5.39, 20.45], [-7.82, 5.39, 20.45], [-8.94, 2.43, 20.95], [-8.94, 5.39, 21.1], [-10.06, 2.43, 21.6], [-7.82, 2.43, 21.6], [-8.94, 5.28, 22.39], [-6.36, 4.39, 22.37], [-8.94, 1.53, 23.81], [-6.45, 0.73, 23.57], [-5.25, 2.71, 25.74], [-7.28, 3.26, 24.97], [-6.37, 0.22, 24.77], [-6.47, 2.97, 25.91], [-5.28, 5.57, 25.11], [-7.4, 0.29, 25.53], [-6.97, 3.04, 27.16], [-8.94, 4.59, 26.44], [-3.83, 1.6, 7.27], [-1.28, 0.75, 7.03], [-0.15, 3.47, 7.88], [-2.4, 3.47, 7.88], [-1.28, 0.56, 8.29], [-1.28, 3.49, 8.5], [-0.17, 0.5, 8.95], [-2.39, 0.51, 8.96], [-1.28, 3.57, 9.79], [-3.83, 4.47, 9.84], [-1.28, 1.45, 11.23], [-3.83, 2.36, 11.26], [-4.95, 5.39, 12.04], [-2.71, 5.39, 12.04], [-3.83, 2.43, 12.55], [-3.83, 5.39, 12.69], [-4.95, 2.43, 13.2], [-2.71, 2.43, 13.2], [-3.83, 5.33, 13.98], [-1.28, 4.4, 14.02], [-3.83, 1.52, 15.43], [-1.28, 0.59, 15.46], [-0.16, 3.48, 16.25], [-2.4, 3.48, 16.25], [-1.28, 0.53, 16.75], [-1.28, 3.48, 16.9], [-0.16, 0.53, 17.4], [-2.4, 0.53, 17.4], [-1.28, 3.54, 18.19], [-3.83, 4.48, 18.22], [-1.28, 1.44, 19.63], [-3.83, 2.37, 19.66], [-4.95, 5.39, 20.45], [-2.71, 5.39, 20.45], [-3.83, 2.43, 20.95], [-3.83, 5.39, 21.1], [-4.95, 2.43, 21.6], [-2.71, 2.43, 21.6], [-3.84, 5.28, 22.38], [-1.28, 4.38, 22.4], [-3.84, 1.46, 23.8], [-1.28, 0.65, 23.71], [-0.16, 3.43, 24.65], [-2.39, 3.44, 24.64], [-1.28, 0.52, 24.99], [-1.28, 3.43, 25.3], [-0.16, 0.46, 25.61], [-2.4, 0.47, 25.61], [-1.28, 3.52, 26.58], [-3.65, 4.56, 26.57], [-14.05, 1.6, 7.27], [-11.49, 0.75, 7.03], [-10.37, 3.47, 7.88], [-12.62, 3.47, 7.88], [-11.49, 0.56, 8.29], [-11.49, 3.49, 8.5], [-10.38, 0.5, 8.95], [-12.6, 0.51, 8.96], [-11.49, 3.57, 9.79], [-14.05, 4.47, 9.84], [-11.49, 1.45, 11.23], [-14.05, 2.36, 11.26], [-15.16, 5.39, 12.04], [-12.93, 5.39, 12.04], [-14.05, 2.43, 12.55], [-14.05, 5.39, 12.69], [-15.16, 2.43, 13.2], [-12.93, 2.43, 13.2], [-14.05, 5.33, 13.98], [-11.49, 4.4, 14.02], [-14.05, 1.52, 15.43], [-11.49, 0.59, 15.46], [-10.37, 3.48, 16.25], [-12.61, 3.48, 16.25], [-11.49, 0.53, 16.75], [-11.49, 3.48, 16.9], [-10.37, 0.53, 17.4], [-12.61, 0.53, 17.4], [-11.49, 3.54, 18.19], [-14.05, 4.48, 18.22], [-11.49, 1.44, 19.63], [-14.05, 2.37, 19.66], [-15.16, 5.39, 20.45], [-12.93, 5.39, 20.45], [-14.05, 2.43, 20.95], [-14.05, 5.39, 21.1], [-15.16, 2.43, 21.6], [-12.93, 2.43, 21.6], [-14.04, 5.28, 22.38], [-11.51, 4.39, 22.37], [-14.04, 1.46, 23.8], [-11.43, 0.73, 23.57], [-10.6, 3.26, 24.97], [-12.62, 2.71, 25.74], [-11.5, 0.22, 24.77], [-11.41, 2.97, 25.91], [-10.48, 0.29, 25.53], [-12.6, 5.57, 25.11], [-10.91, 3.04, 27.16], [-14.23, 4.56, 26.57], [-1.28, 4.6, 46.11], [-3.2, 3.2, 46.73], [-3.19, 2.05, 44.66], [-1.28, 0.67, 44.61], [-1.28, 5.01, 42.58], [-3.19, 3.36, 42.63], [-3.2, 2.07, 40.62], [-1.28, 0.69, 40.62], [-1.28, 5.03, 38.63], [-3.2, 3.39, 38.63], [-3.2, 2.07, 36.64], [-1.28, 0.69, 36.65], [-1.28, 5.03, 34.66], [-3.2, 3.39, 34.66], [-3.22, 2.05, 32.71], [-1.28, 0.7, 32.7], [-1.28, 4.99, 30.73], [-3.23, 3.42, 30.76], [-3.16, 1.62, 29.29], [-1.28, 0.49, 28.64], [-5.11, 4.6, 46.11], [-7.03, 3.2, 46.73], [-7.02, 2.05, 44.66], [-5.11, 0.67, 44.61], [-5.11, 5.01, 42.58], [-7.02, 3.36, 42.63], [-7.03, 2.07, 40.62], [-5.11, 0.69, 40.62], [-5.11, 5.03, 38.63], [-7.03, 3.39, 38.63], [-7.03, 2.07, 36.64], [-5.11, 0.69, 36.65], [-5.11, 5.03, 34.66], [-7.03, 3.39, 34.66], [-7.04, 2.08, 32.63], [-5.13, 0.68, 32.66], [-5.2, 5.07, 30.61], [-7.04, 3.38, 30.62], [-6.97, 1.98, 28.65], [-5.06, 0.61, 28.54], [-8.95, 4.6, 46.11], [-10.86, 3.2, 46.73], [-10.86, 2.05, 44.66], [-8.94, 0.67, 44.61], [-8.94, 5.01, 42.58], [-10.85, 3.36, 42.63], [-10.86, 2.07, 40.62], [-8.94, 0.69, 40.62], [-8.94, 5.03, 38.63], [-10.86, 3.39, 38.63], [-10.86, 2.07, 36.64], [-8.94, 0.69, 36.65], [-8.94, 5.03, 34.66], [-10.86, 3.39, 34.66], [-10.84, 2.09, 32.63], [-8.94, 0.68, 32.66], [-8.94, 5.08, 30.59], [-10.84, 3.38, 30.62], [-10.91, 1.98, 28.65], [-8.94, 0.72, 28.64], [-12.78, 4.6, 46.11], [-14.69, 3.2, 46.73], [-14.69, 2.05, 44.66], [-12.77, 0.67, 44.61], [-12.77, 5.01, 42.58], [-14.68, 3.36, 42.63], [-14.69, 2.07, 40.62], [-12.77, 0.69, 40.62], [-12.77, 5.03, 38.63], [-14.69, 3.39, 38.63], [-14.69, 2.07, 36.64], [-12.77, 0.69, 36.65], [-12.77, 5.03, 34.66], [-14.69, 3.39, 34.66], [-14.66, 2.05, 32.71], [-12.75, 0.68, 32.66], [-12.68, 5.07, 30.61], [-14.64, 3.42, 30.76], [-14.73, 1.62, 29.29], [-12.82, 0.61, 28.54]], "relaxed_positions_A": [[-8.94, 1.6, 7.27], [-6.39, 0.75, 7.03], [-5.26, 3.47, 7.88], [-7.51, 3.47, 7.88], [-6.38, 0.56, 8.29], [-6.39, 3.49, 8.5], [-5.27, 0.5, 8.95], [-7.49, 0.51, 8.96], [-6.39, 3.57, 9.79], [-8.94, 4.47, 9.84], [-6.38, 1.45, 11.23], [-8.94, 2.36, 11.26], [-10.06, 5.39, 12.04], [-7.82, 5.39, 12.04], [-8.94, 2.43, 12.55], [-8.94, 5.39, 12.69], [-10.06, 2.43, 13.2], [-7.82, 2.43, 13.2], [-8.94, 5.33, 13.98], [-6.38, 4.4, 14.02], [-8.94, 1.52, 15.43], [-6.38, 0.59, 15.46], [-5.27, 3.48, 16.25], [-7.5, 3.48, 16.25], [-6.38, 0.53, 16.75], [-6.38, 3.48, 16.9], [-5.27, 0.53, 17.4], [-7.5, 0.53, 17.4], [-6.38, 3.54, 18.19], [-8.94, 4.48, 18.22], [-6.38, 1.44, 19.63], [-8.94, 2.37, 19.66], [-10.06, 5.39, 20.45], [-7.82, 5.39, 20.45], [-8.94, 2.43, 20.95], [-8.94, 5.39, 21.1], [-10.06, 2.43, 21.6], [-7.82, 2.43, 21.6], [-8.94, 5.28, 22.39], [-6.37, 4.39, 22.41], [-8.94, 1.54, 23.83], [-6.44, 0.74, 23.56], [-5.25, 2.72, 25.68], [-7.29, 3.29, 24.94], [-6.37, 0.23, 24.76], [-6.46, 3.0, 25.88], [-5.28, 5.57, 25.1], [-7.4, 0.3, 25.51], [-6.93, 3.08, 27.13], [-8.94, 4.6, 26.47], [-3.83, 1.6, 7.27], [-1.28, 0.75, 7.03], [-0.15, 3.47, 7.88], [-2.4, 3.47, 7.88], [-1.28, 0.56, 8.29], [-1.28, 3.49, 8.5], [-0.17, 0.5, 8.95], [-2.39, 0.51, 8.96], [-1.28, 3.57, 9.79], [-3.83, 4.47, 9.84], [-1.28, 1.45, 11.23], [-3.83, 2.36, 11.26], [-4.95, 5.39, 12.04], [-2.71, 5.39, 12.04], [-3.83, 2.43, 12.55], [-3.83, 5.39, 12.69], [-4.95, 2.43, 13.2], [-2.71, 2.43, 13.2], [-3.83, 5.33, 13.98], [-1.28, 4.4, 14.02], [-3.83, 1.52, 15.43], [-1.28, 0.59, 15.46], [-0.16, 3.48, 16.25], [-2.4, 3.48, 16.25], [-1.28, 0.53, 16.75], [-1.28, 3.48, 16.9], [-0.16, 0.53, 17.4], [-2.4, 0.53, 17.4], [-1.28, 3.54, 18.19], [-3.83, 4.48, 18.22], [-1.28, 1.44, 19.63], [-3.83, 2.37, 19.66], [-4.95, 5.39, 20.45], [-2.71, 5.39, 20.45], [-3.83, 2.43, 20.95], [-3.83, 5.39, 21.1], [-4.95, 2.43, 21.6], [-2.71, 2.43, 21.6], [-3.84, 5.28, 22.38], [-1.28, 4.37, 22.43], [-3.85, 1.46, 23.82], [-1.28, 0.66, 23.69], [-0.16, 3.42, 24.63], [-2.39, 3.42, 24.63], [-1.28, 0.5, 24.97], [-1.28, 3.42, 25.29], [-0.15, 0.43, 25.59], [-2.4, 0.43, 25.59], [-1.28, 3.49, 26.56], [-3.64, 4.54, 26.58], [-14.05, 1.6, 7.27], [-11.49, 0.75, 7.03], [-10.37, 3.47, 7.88], [-12.62, 3.47, 7.88], [-11.49, 0.56, 8.29], [-11.49, 3.49, 8.5], [-10.38, 0.5, 8.95], [-12.6, 0.51, 8.96], [-11.49, 3.57, 9.79], [-14.05, 4.47, 9.84], [-11.49, 1.45, 11.23], [-14.05, 2.36, 11.26], [-15.16, 5.39, 12.04], [-12.93, 5.39, 12.04], [-14.05, 2.43, 12.55], [-14.05, 5.39, 12.69], [-15.16, 2.43, 13.2], [-12.93, 2.43, 13.2], [-14.05, 5.33, 13.98], [-11.49, 4.4, 14.02], [-14.05, 1.52, 15.43], [-11.49, 0.59, 15.46], [-10.37, 3.48, 16.25], [-12.61, 3.48, 16.25], [-11.49, 0.53, 16.75], [-11.49, 3.48, 16.9], [-10.37, 0.53, 17.4], [-12.61, 0.53, 17.4], [-11.49, 3.54, 18.19], [-14.05, 4.48, 18.22], [-11.49, 1.44, 19.63], [-14.05, 2.37, 19.66], [-15.16, 5.39, 20.45], [-12.93, 5.39, 20.45], [-14.05, 2.43, 20.95], [-14.05, 5.39, 21.1], [-15.16, 2.43, 21.6], [-12.93, 2.43, 21.6], [-14.04, 5.28, 22.38], [-11.51, 4.39, 22.41], [-14.03, 1.46, 23.82], [-11.44, 0.74, 23.56], [-10.58, 3.29, 24.94], [-12.62, 2.72, 25.68], [-11.5, 0.23, 24.76], [-11.41, 3.0, 25.88], [-10.48, 0.3, 25.51], [-12.59, 5.57, 25.1], [-10.94, 3.08, 27.13], [-14.23, 4.54, 26.58], [-1.28, 4.64, 46.1], [-3.2, 3.24, 46.72], [-3.19, 2.09, 44.65], [-1.28, 0.7, 44.59], [-1.27, 5.05, 42.56], [-3.19, 3.39, 42.61], [-3.19, 2.11, 40.61], [-1.28, 0.73, 40.61], [-1.28, 5.07, 38.62], [-3.19, 3.43, 38.62], [-3.19, 2.11, 36.63], [-1.28, 0.73, 36.63], [-1.28, 5.07, 34.64], [-3.19, 3.43, 34.64], [-3.22, 2.08, 32.7], [-1.28, 0.72, 32.67], [-1.28, 5.0, 30.72], [-3.24, 3.44, 30.73], [-3.15, 1.62, 29.27], [-1.28, 0.48, 28.6], [-5.11, 4.64, 46.1], [-7.03, 3.24, 46.72], [-7.02, 2.09, 44.65], [-5.11, 0.7, 44.59], [-5.11, 5.05, 42.56], [-7.02, 3.39, 42.61], [-7.02, 2.11, 40.61], [-5.11, 0.73, 40.61], [-5.11, 5.07, 38.62], [-7.02, 3.43, 38.62], [-7.02, 2.11, 36.63], [-5.11, 0.73, 36.63], [-5.11, 5.07, 34.64], [-7.02, 3.43, 34.64], [-7.04, 2.13, 32.62], [-5.13, 0.71, 32.64], [-5.19, 5.1, 30.6], [-7.04, 3.43, 30.59], [-6.95, 2.02, 28.63], [-5.05, 0.63, 28.49], [-8.94, 4.64, 46.1], [-10.86, 3.24, 46.72], [-10.85, 2.09, 44.65], [-8.94, 0.7, 44.59], [-8.94, 5.05, 42.56], [-10.85, 3.39, 42.61], [-10.85, 2.11, 40.61], [-8.94, 0.73, 40.61], [-8.94, 5.07, 38.62], [-10.85, 3.43, 38.62], [-10.85, 2.11, 36.63], [-8.94, 0.73, 36.63], [-8.94, 5.07, 34.64], [-10.85, 3.43, 34.64], [-10.84, 2.13, 32.62], [-8.94, 0.72, 32.64], [-8.94, 5.14, 30.56], [-10.83, 3.43, 30.59], [-10.92, 2.02, 28.63], [-8.94, 0.78, 28.58], [-12.77, 4.64, 46.1], [-14.69, 3.24, 46.72], [-14.68, 2.09, 44.65], [-12.77, 0.7, 44.59], [-12.77, 5.05, 42.56], [-14.68, 3.39, 42.61], [-14.69, 2.11, 40.61], [-12.77, 0.73, 40.61], [-12.77, 5.07, 38.62], [-14.68, 3.43, 38.62], [-14.69, 2.11, 36.63], [-12.77, 0.73, 36.63], [-12.77, 5.07, 34.64], [-14.68, 3.43, 34.64], [-14.66, 2.08, 32.7], [-12.75, 0.71, 32.64], [-12.69, 5.1, 30.6], [-14.64, 3.44, 30.73], [-14.73, 1.62, 29.27], [-12.82, 0.63, 28.49]], "largest_force_eV_per_A": 0.053}, "notes_on_the_results": {"warnings": ["The joined cell has rearranged, moving an atom of O in SrCO₃ by 1.3 Å, and another search could end elsewhere."]}, "run_times": ["structure search with the learned potential PET-MAD and D3 (230 atoms): 800 s on 16 vCPUs (AMD EPYC).", "r²SCAN+rVV10 potentials and edges of a bulk crystal in our DFT code, 2 runs (4 to 20 atoms): 5 to 7 s each on 16 vCPUs (AMD EPYC).", "HSE06 band edges of a bulk crystal in our DFT code, 2 runs (4 to 20 atoms): 7 to 9 s each on 16 vCPUs (AMD EPYC).", "r²SCAN+rVV10 relaxation of a slab in our DFT code, 5 runs (80 to 230 atoms): 102 to 1,303 s each on 16 vCPUs (AMD EPYC, Intel Xeon).", "r²SCAN+rVV10 single point of a slab in our DFT code, 5 runs (80 to 230 atoms): 49 to 349 s each on 16 vCPUs (AMD EPYC, Intel Xeon)."]}